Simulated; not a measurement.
{"series": "On a face-centred cubic metal's (111) face with an adatom, a metal atom takes 2 Cl and then 1 py", "what_changes": "the metal", "about": "These values are gathered from the members' own records, and the series may have further members that aren't given here. A pair of members is compared in the methods that have both. The methods disagree on it if two put it in opposite orders, each by more than any stated margin, and it's otherwise too close to tell if one is within that margin. Signs are counted likewise. A percentage is null where the mean size is within the margin. Agreement between methods doesn't show that they're right.", "quantities": [{"quantity": "the energy to take up the last ligand, in eV", "methods_and_checks": ["A model of a step in thermal atomic layer etching. Materials and reagents are varied systematically, so this pair needn't be a known or workable etch. Each value is the energy of its equation's right side less the left, so a large positive one is a very unfavourable step. What isn't in square brackets is a gas. Each gas is the one written molecule, though some would condense or form dimers, as those of Al and Ga do strongly. Plane-wave PAW DFT, with no zero-point terms. Learned potentials proposed the structures, r²SCAN+rVV10 converged them, and any other method is a single point on those. RPBE has no dispersion term, so can put a state that dispersion binds, as it does a large adsorbed molecule, far too high. This sort of step hasn't been checked against measurements on surfaces."], "members": [{"member": "Cu", "note": "[Cu with 2 Cl] + pyridine → [Cu with 2 Cl and 1 py]. py is pyridine.", "r²SCAN+rVV10": -1.37, "rev-vdW-DF2": -1.08, "RPBE": 0.08}, {"member": "Ni", "note": "[Ni with 2 Cl] + pyridine → [Ni with 2 Cl and 1 py]. A ligand's carbon atoms bond to the terrace. py is pyridine. By a learned potential, the surface with 2 Cl and 1 py on its Ni atom is metastable by about 0.5 eV.", "r²SCAN+rVV10": -2.21, "rev-vdW-DF2": -1.68, "RPBE": 0.27}], "agreement": {"margin": 0.03, "rev-vdW-DF2 against r²SCAN+rVV10": {"on_each_member's_sign": {"agree": 2, "disagree": 0}, "on_each_pair's_order": {"agree": 1, "disagree": 0}, "mean_difference": 0.41, "mean_absolute_difference_as_percent_of_the_mean_size": 22.9, "mean_absolute_difference_in_changes_between_members_as_percent_of_their_mean_size": 28.6}, "RPBE against r²SCAN+rVV10": {"on_each_member's_sign": {"agree": 0, "disagree": 2}, "on_each_pair's_order": {"agree": 0, "disagree": 1}, "mean_difference": 1.97, "mean_absolute_difference_as_percent_of_the_mean_size": 109.8, "mean_absolute_difference_in_changes_between_members_as_percent_of_their_mean_size": 122.6}}}, {"quantity": "the energy for the atom to leave with its ligands, in eV", "methods_and_checks": ["A model of a step in thermal atomic layer etching. Materials and reagents are varied systematically, so this pair needn't be a known or workable etch. Each value is the energy of its equation's right side less the left, so a large positive one is a very unfavourable step. What isn't in square brackets is a gas. Each gas is the one written molecule, though some would condense or form dimers, as those of Al and Ga do strongly. Plane-wave PAW DFT, with no zero-point terms. Learned potentials proposed the structures, r²SCAN+rVV10 converged them, and any other method is a single point on those. RPBE has no dispersion term, so can put a state that dispersion binds, as it does a large adsorbed molecule, far too high. This sort of step hasn't been checked against measurements on surfaces."], "members": [{"member": "Cu", "note": "[Cu with 2 Cl and 1 py] → [flat surface] + CuCl₂(py).", "r²SCAN+rVV10": 3.32, "rev-vdW-DF2": 2.85, "RPBE": 0.95}, {"member": "Ni", "note": "[Ni with 2 Cl and 1 py] → [flat surface] + NiCl₂(py). A ligand's carbon atoms bond to the terrace. By a learned potential, the surface with 2 Cl and 1 py on its Ni atom is metastable by about 0.5 eV.", "r²SCAN+rVV10": 4.07, "rev-vdW-DF2": 3.67, "RPBE": 0.8}], "agreement": {"margin": 0.03, "all methods but RPBE": {"on_each_member's_sign": {"agree": 2, "disagree": 0}, "on_each_pair's_order": {"agree": 1, "disagree": 0}}, "all methods": {"on_each_member's_sign": {"agree": 2, "disagree": 0}, "on_each_pair's_order": {"agree": 0, "disagree": 1}}, "rev-vdW-DF2 against r²SCAN+rVV10": {"on_each_member's_sign": {"agree": 2, "disagree": 0}, "on_each_pair's_order": {"agree": 1, "disagree": 0}, "mean_difference": -0.435, "mean_absolute_difference_as_percent_of_the_mean_size": 11.8, "mean_absolute_difference_in_changes_between_members_as_percent_of_their_mean_size": 9.3}, "RPBE against r²SCAN+rVV10": {"on_each_member's_sign": {"agree": 2, "disagree": 0}, "on_each_pair's_order": {"agree": 0, "disagree": 1}, "mean_difference": -2.82, "mean_absolute_difference_as_percent_of_the_mean_size": 76.3, "mean_absolute_difference_in_changes_between_members_as_percent_of_their_mean_size": 120.0}}}, {"quantity": "the energy of the whole removal from this site, in eV", "methods_and_checks": ["A model of a step in thermal atomic layer etching. Materials and reagents are varied systematically, so this pair needn't be a known or workable etch. Each value is the energy of its equation's right side less the left, so a large positive one is a very unfavourable step. What isn't in square brackets is a gas. Each gas is the one written molecule, though some would condense or form dimers, as those of Al and Ga do strongly. Plane-wave PAW DFT, with no zero-point terms. Learned potentials proposed the structures, r²SCAN+rVV10 converged them, and any other method is a single point on those. RPBE has no dispersion term, so can put a state that dispersion binds, as it does a large adsorbed molecule, far too high. This sort of step hasn't been checked against measurements on surfaces."], "members": [{"member": "Cu", "note": "[surface] + 2 HCl + pyridine → [flat surface] + CuCl₂(py) + H₂.", "r²SCAN+rVV10": -0.97, "rev-vdW-DF2": -0.68, "RPBE": -0.61}, {"member": "Ni", "note": "[surface] + 2 HCl + pyridine → [flat surface] + NiCl₂(py) + H₂.", "r²SCAN+rVV10": -1.69, "rev-vdW-DF2": -0.91, "RPBE": -0.95}], "agreement": {"margin": 0.03, "all methods but RPBE": {"on_each_member's_sign": {"agree": 2, "disagree": 0}, "on_each_pair's_order": {"agree": 1, "disagree": 0}}, "all methods": {"on_each_member's_sign": {"agree": 2, "disagree": 0}, "on_each_pair's_order": {"agree": 1, "disagree": 0}}, "rev-vdW-DF2 against r²SCAN+rVV10": {"on_each_member's_sign": {"agree": 2, "disagree": 0}, "on_each_pair's_order": {"agree": 1, "disagree": 0}, "mean_difference": 0.535, "mean_absolute_difference_as_percent_of_the_mean_size": 40.2, "mean_absolute_difference_in_changes_between_members_as_percent_of_their_mean_size": 68.1}, "RPBE against r²SCAN+rVV10": {"on_each_member's_sign": {"agree": 2, "disagree": 0}, "on_each_pair's_order": {"agree": 1, "disagree": 0}, "mean_difference": 0.55, "mean_absolute_difference_as_percent_of_the_mean_size": 41.4, "mean_absolute_difference_in_changes_between_members_as_percent_of_their_mean_size": 52.8}}}, {"quantity": "the energy of the whole removal from the bulk crystal, in eV", "methods_and_checks": ["A model of a step in thermal atomic layer etching. Materials and reagents are varied systematically, so this pair needn't be a known or workable etch. Each value is the energy of its equation's right side less the left, so a large positive one is a very unfavourable step. What isn't in square brackets is a gas. Each gas is the one written molecule, though some would condense or form dimers, as those of Al and Ga do strongly. Plane-wave PAW DFT, with no zero-point terms. Learned potentials proposed the structures, r²SCAN+rVV10 converged them, and any other method is a single point on those. RPBE has no dispersion term, so can put a state that dispersion binds, as it does a large adsorbed molecule, far too high. This sort of step hasn't been checked against measurements on surfaces."], "members": [{"member": "Cu", "note": "[Cu's share of the crystal] + 2 HCl + pyridine → CuCl₂(py) + H₂.", "r²SCAN+rVV10": 0.0, "rev-vdW-DF2": 0.15, "RPBE": 0.1}, {"member": "Ni", "note": "[Ni's share of the crystal] + 2 HCl + pyridine → NiCl₂(py) + H₂.", "r²SCAN+rVV10": -0.39, "rev-vdW-DF2": 0.23, "RPBE": 0.05}], "agreement": {"margin": 0.03, "all methods but RPBE": {"on_each_member's_sign": {"agree": 0, "disagree": 1, "too_close_to_tell": 1}, "on_each_pair's_order": {"agree": 0, "disagree": 1}}, "all methods": {"on_each_member's_sign": {"agree": 0, "disagree": 1, "too_close_to_tell": 1}, "on_each_pair's_order": {"agree": 0, "disagree": 1}}, "rev-vdW-DF2 against r²SCAN+rVV10": {"on_each_member's_sign": {"agree": 0, "disagree": 1, "too_close_to_tell": 1}, "on_each_pair's_order": {"agree": 0, "disagree": 1}, "mean_difference": 0.385, "mean_absolute_difference_as_percent_of_the_mean_size": 197.4, "mean_absolute_difference_in_changes_between_members_as_percent_of_their_mean_size": 120.5}, "RPBE against r²SCAN+rVV10": {"on_each_member's_sign": {"agree": 0, "disagree": 1, "too_close_to_tell": 1}, "on_each_pair's_order": {"agree": 1, "disagree": 0}, "mean_difference": 0.27, "mean_absolute_difference_as_percent_of_the_mean_size": 138.5, "mean_absolute_difference_in_changes_between_members_as_percent_of_their_mean_size": 87.2}}}]}